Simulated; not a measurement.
{"material": "R-3 CaSnF₆(01-12) on I-42d CuBSe₂(103)", "family": "junctions of semiconductors and insulators", "design": {"substrate": "CuBSe2", "film": "CaSnF6", "fit": 1}, "method": "One abrupt interface between two stoichiometric slabs in vacuum, at 0 K, with the film strained to the substrate. Indices are on the axes of each space group's standard setting. Each crystal was relaxed beforehand in r²SCAN+rVV10 in VASP. The learned potential PET-MAD ranked its faces and endings, and with D3 chose the arrangement, and but for magnetic metals and some other magnets set the film's thinning and inner displacements and each slab's far face, which DFT holds as they are. r²SCAN+rVV10 in our DFT code (PAW, 480 eV, dipole correction) relaxed up to 6 Å on each side of the interface, and the same atoms of each slab alone, for up to three pairs of endings. The values are those of the pair with the highest work of separation less the cost of its two cuts, which is the potential's less what the bare slabs gain in DFT. Band edges are those of the unstrained bulk crystals in HSE06, plus any spin–orbit shift from r²SCAN in VASP, lined up by the atoms' potentials in each slab's middle, and followed to the interface along any field there.", "check_against_measurements": {"summary": "The valence offsets were compared with published measurements on 103 pairs, whatever face was measured, and the conduction offsets on 40, many of them derived from measured gaps. They were 0.91 and 0.93 eV off (root mean square). Half of the valence offsets were within 0.38 eV, but 19 missed by over 1 eV, and the worst by 3.9 eV. Sorted afterwards, those with a face that is said to be made neutral by a partly filled plane, or with a warning of a field, did no better than predicting no change, and those with a gap of over 6 eV were about 1.2 eV off. The work and the dipole are unchecked. About a fifth of the library was added after this comparison: most of its magnets, ordered alloys and semimetals, every crystal of over 24 atoms, and those with Pr, Nd or a noble gas.", "properties": {"valence offset": {"bar": "missed, with a mean error in a change of 0.92 eV, against a bar of 0.35 and 1.76 for predicting no change", "least_change_taken_as_resolved": "0.95 eV"}, "conduction offset": {"bar": "missed, with a mean error in a change of 0.70 eV, against a bar of 0.35 and 1.42 for predicting no change", "least_change_taken_as_resolved": "0.95 eV"}}}, "known_limit": "Our DFT code often warns that a k-mesh, which is shifted off Γ, lacks the crystal's symmetry. For 107 bulk crystals with that warning, the HSE06 gaps were within 0.1 eV of VASP's. Its effect on the slabs is untested.", "warnings": ["Nothing tests how far the two crystals would react in time, or whether this interface could be grown. Other faces, endings or oxygen contents can give very different values."], "caution": "Some of these results are doubtful; see the notes after them.", "substrate": {"formula": "CuBSe2", "space_group": "I-42d", "lattice_lengths_A": [5.273, 5.273, 9.643], "face": "(103)", "cells_in_the_ending": 1, "outer_planes_before_relaxing": "Se, B at 0.5 Å, Se at 0.8 Å, B at 1.2 Å", "on_the_relaxed_bare_face": "each element's outermost atom lies at a depth of 0.0 Å for Se, 1.1 Å for B and 1.8 Å for Cu", "hse06_gap_eV": 2.34, "r2scan_rvv10_gap_without_spin_orbit_coupling_eV": 1.66, "spin_orbit_coupling_included": true, "bare_ionisation_energy_eV": 6.18, "bare_electron_affinity_eV": 3.84}, "film": {"formula": "CaSnF6", "space_group": "R-3", "lattice_lengths_A": [5.176, 5.176, 15.222], "face": "(01-12)", "cells_in_the_ending": 1, "outer_planes_before_relaxing": "F, F₂ at 1.2 Å, CaSn at 1.8 Å, F₂ at 2.4 Å (the cut goes through a plane of F₂, and leaves it partly filled, with F)", "on_the_relaxed_bare_face": "each element's outermost atom lies at a depth of 0.0 Å for F, 1.7 Å for Sn and 1.9 Å for Ca", "note": "The lattice lengths are the unstrained crystal's, and the bare levels the strained film's.", "hse06_gap_eV": 7.97, "r2scan_rvv10_gap_without_spin_orbit_coupling_eV": 6.47, "spin_orbit_coupling_included": true, "bare_ionisation_energy_eV": 11.67, "bare_electron_affinity_eV": 3.7}, "fit": "3 cells of CaSnF₆(01-12) on 2 of CuBSe₂(103), with [2-1-10] along [010], in 97.7 Å² and 232 atoms; the film is strained by +4.9% and +1.9% in the plane and −0.1% along its normal", "values": {"valence_offset_eV": -5.23, "conduction_offset_eV": 0.4, "work_of_separation_J_per_m2": 0.51, "shortest_distance_across_A": 1.39, "interface_dipole_eV": 0.26, "alignment": "straddling (type I), with the lower conduction edge in CuBSe₂ and the higher valence edge in CuBSe₂"}, "standard_errors": {}, "definitions": {"valence_offset_eV": "The film's valence edge less the substrate's.", "conduction_offset_eV": "The film's conduction edge less the substrate's.", "work_of_separation_J_per_m2": "The energy to part the interface into two relaxed slabs, with the film still strained.", "shortest_distance_across_A": "The shortest distance between an atom of the substrate and one of the film.", "interface_dipole_eV": "How far joining raises the film's levels against the substrate's, from where a common vacuum level puts them."}, "search": ["the learned potential PET-MAD, with D3's dispersion, relaxed 64 placings of 2 pairs of endings, and has a work of separation of 0.53 J/m² for this one", "CuBSe₂ ends, before relaxing and in one cell of its face, in Se, B at 0.5 Å, Se at 0.8 Å, B at 1.2 Å", "CaSnF₆ ends, before relaxing and in one cell of its face, in F, F₂ at 1.2 Å, CaSn at 1.8 Å, F₂ at 2.4 Å (the cut goes through a plane of F₂, and leaves it partly filled, with F)"], "other_endings": ["in the same DFT with CuBSe₂ ending in Cu, Se at 0.3 Å, CuSe at 0.8 Å, B at 1.4 Å, which ranks 0.23 J/m² behind: valence offset −5.68 eV, conduction offset −0.05 eV, dipole +0.41 eV and work of separation 0.28 J/m², with a bare ionisation energy of 5.58 eV for CuBSe₂ and F–Cu nearest across (its joined cell's furthest atom, of F, moved 1.52 Å; less sure, for a rearranged joined cell)"], "bonding": "shortest distance across 1.39 Å (F–B, the film's atom first); contacts within 1.17 times their covalent radii and 0.7 Å of both atoms' shortest: F–B 1.0 per nm² at 1.39 Å, Sn–Se 1.0 per nm² at 2.58 Å, Ca–Se 1.0 per nm² at 2.94 Å", "structure": {"cell_A": [[5.273, 0.0, 0.0], [0.0, 18.527, 0.0], [0.0, 0.0, 53.76]], "symbols": "Cu Se Cu Se B Se B Se Cu Se Cu Se B Se B Se Cu Se Cu Se B Se B Se Cu Se Cu Se B Se B Se Cu Se Cu Se B Se B Se Cu Se Cu Se B Se B Se Cu Se Cu Se B Se B Se Cu Se Cu Se B Se B Se Cu Se Cu Se B Se B Se Cu Se Cu Se B Se B Se Cu Se Cu Se B Se B Se Cu Se Cu Se B Se B Se Cu Se Cu Se B Se B Se Cu Se Cu Se B Se B Se F F F Ca Sn F F F F F F Ca Sn F F F F F F Ca Sn F F F F F F Ca Sn F F F F F F Ca Sn F F F F F F Ca Sn F F F F F F Ca Sn F F F F F F Ca Sn F F F F F F Ca Sn F F F F F F Ca Sn F F F F F F Ca Sn F F F F F F Ca Sn F F F F F F Ca Sn F F F F F F Ca Sn F F F F F F Ca Sn F F F", "substrate_atoms": 112, "positions_from_the_learned_potential_A": [[2.8, 3.95, 7.76], [4.51, 2.54, 7.43], [3.15, 0.84, 8.3], [1.27, 7.93, 7.84], [0.39, 6.68, 8.98], [1.08, 4.8, 8.96], [5.24, 2.97, 9.27], [1.33, 1.43, 9.73], [2.47, 8.77, 9.78], [4.21, 7.05, 10.32], [2.69, 5.25, 10.66], [3.97, 3.28, 10.9], [2.63, 1.73, 11.35], [3.73, 18.53, 11.69], [5.27, 7.54, 12.05], [1.33, 5.98, 12.49], [5.27, 4.02, 12.72], [1.56, 2.27, 13.06], [5.27, 0.52, 13.4], [3.96, 7.82, 13.62], [2.64, 6.27, 14.09], [3.71, 4.52, 14.43], [2.64, 2.77, 14.78], [3.96, 1.22, 15.25], [5.27, 8.53, 15.46], [1.56, 6.77, 15.81], [5.27, 5.02, 16.15], [1.32, 3.06, 16.37], [5.27, 1.51, 16.84], [3.71, 9.02, 17.18], [2.64, 7.27, 17.52], [3.96, 5.73, 17.99], [2.64, 3.76, 18.21], [4.2, 2.01, 18.55], [2.64, 0.26, 18.89], [1.32, 7.56, 19.11], [5.27, 6.02, 19.58], [1.08, 4.26, 19.92], [5.27, 2.51, 20.27], [1.31, 0.95, 20.71], [2.65, 8.25, 20.93], [4.23, 6.53, 21.29], [2.66, 4.78, 21.65], [3.92, 2.79, 21.83], [2.58, 1.26, 22.32], [1.13, 8.79, 22.64], [0.04, 7.09, 22.99], [1.31, 5.44, 23.49], [5.2, 3.5, 23.69], [1.48, 1.76, 23.99], [5.2, 0.02, 24.58], [4.08, 7.25, 24.63], [2.98, 5.58, 24.54], [3.78, 4.05, 25.49], [2.55, 2.35, 25.72], [3.57, 0.63, 26.22], [0.16, 13.21, 7.76], [1.88, 11.81, 7.43], [0.51, 10.1, 8.3], [3.91, 17.19, 7.84], [3.02, 15.94, 8.98], [3.72, 14.07, 8.96], [2.6, 12.24, 9.27], [3.97, 10.69, 9.73], [5.1, 18.03, 9.78], [1.57, 16.32, 10.32], [0.06, 14.51, 10.66], [1.34, 12.54, 10.9], [5.26, 11.0, 11.35], [1.1, 9.26, 11.69], [2.63, 16.8, 12.05], [3.96, 15.24, 12.49], [2.64, 13.29, 12.72], [4.2, 11.53, 13.06], [2.64, 9.78, 13.4], [1.32, 17.08, 13.62], [5.27, 15.54, 14.09], [1.08, 13.78, 14.43], [5.27, 12.03, 14.78], [1.32, 10.49, 15.25], [2.64, 17.79, 15.46], [4.2, 16.04, 15.81], [2.64, 14.28, 16.15], [3.96, 12.32, 16.37], [2.64, 10.78, 16.84], [1.08, 18.29, 17.18], [5.27, 16.53, 17.52], [1.32, 14.99, 17.99], [5.27, 13.03, 18.21], [1.56, 11.27, 18.55], [5.27, 9.52, 18.89], [3.96, 16.82, 19.11], [2.64, 15.28, 19.58], [3.71, 13.53, 19.92], [2.64, 11.77, 20.27], [3.95, 10.22, 20.69], [5.22, 17.55, 20.97], [1.54, 15.82, 21.28], [5.27, 14.06, 21.7], [1.3, 12.06, 21.83], [5.26, 10.51, 22.27], [3.71, 18.07, 22.71], [2.6, 16.37, 23.01], [3.81, 14.68, 23.47], [2.55, 12.68, 23.77], [4.23, 11.01, 23.97], [2.68, 9.14, 24.43], [1.28, 16.51, 24.62], [0.21, 14.83, 24.45], [1.03, 13.36, 25.5], [0.46, 11.47, 25.25], [1.38, 10.09, 26.16], [4.42, 4.25, 46.33], [2.52, 18.35, 45.08], [2.09, 3.17, 45.04], [0.98, 1.32, 44.46], [3.61, 16.74, 44.6], [5.04, 18.02, 44.03], [4.59, 2.74, 44.02], [2.93, 16.91, 42.74], [1.8, 1.53, 42.43], [0.11, 3.41, 41.16], [4.78, 0.62, 41.16], [3.68, 17.19, 40.62], [1.04, 1.75, 40.62], [2.59, 2.87, 40.07], [1.95, 0.07, 40.07], [0.26, 2.03, 38.82], [4.46, 17.61, 38.56], [2.77, 1.04, 37.32], [2.12, 16.78, 37.31], [1.04, 2.45, 36.77], [3.68, 17.89, 36.77], [5.23, 0.48, 36.21], [4.59, 3.86, 36.21], [2.9, 18.17, 34.97], [1.82, 2.87, 34.71], [0.13, 17.18, 33.46], [4.76, 2.04, 33.46], [3.68, 0.07, 32.91], [1.04, 3.15, 32.91], [2.54, 16.65, 32.28], [1.98, 1.5, 32.33], [0.33, 3.35, 31.07], [4.31, 0.22, 30.7], [3.06, 2.24, 29.19], [2.36, 17.86, 29.07], [1.24, 3.58, 29.06], [3.97, 0.5, 28.78], [0.39, 1.54, 28.74], [4.94, 17.29, 28.37], [1.58, 2.7, 26.64], [4.42, 16.6, 46.33], [2.52, 12.17, 45.08], [2.09, 15.52, 45.04], [0.98, 13.67, 44.46], [3.61, 10.56, 44.6], [5.04, 11.84, 44.03], [4.59, 15.09, 44.02], [2.93, 10.73, 42.74], [1.8, 13.89, 42.43], [0.11, 15.77, 41.16], [4.78, 12.97, 41.16], [3.68, 11.02, 40.62], [1.04, 14.1, 40.62], [2.59, 15.22, 40.07], [1.95, 12.43, 40.07], [0.26, 14.38, 38.82], [4.46, 11.44, 38.56], [2.77, 13.39, 37.32], [2.12, 10.6, 37.31], [1.04, 14.81, 36.77], [3.68, 11.72, 36.77], [5.23, 12.84, 36.21], [4.59, 16.22, 36.21], [2.9, 11.99, 34.97], [1.82, 15.23, 34.71], [0.13, 11.01, 33.46], [4.76, 14.39, 33.46], [3.68, 12.42, 32.91], [1.04, 15.51, 32.91], [2.55, 10.48, 32.31], [1.99, 13.88, 32.3], [0.25, 15.73, 31.1], [4.45, 12.8, 30.83], [2.99, 14.6, 29.25], [2.33, 11.78, 29.37], [1.23, 15.93, 29.17], [3.93, 12.87, 28.93], [0.26, 14.0, 28.57], [4.88, 11.16, 28.66], [3.53, 12.92, 27.04], [4.42, 10.42, 46.33], [2.52, 6.0, 45.08], [2.09, 9.35, 45.04], [0.98, 7.5, 44.46], [3.61, 4.39, 44.6], [5.04, 5.66, 44.03], [4.59, 8.92, 44.02], [2.93, 4.55, 42.74], [1.8, 7.71, 42.43], [0.11, 9.59, 41.16], [4.78, 6.79, 41.16], [3.68, 4.84, 40.62], [1.04, 7.93, 40.62], [2.59, 9.05, 40.07], [1.95, 6.25, 40.07], [0.26, 8.2, 38.82], [4.46, 5.26, 38.56], [2.77, 7.22, 37.32], [2.12, 4.43, 37.31], [1.04, 8.63, 36.77], [3.68, 5.54, 36.77], [5.23, 6.66, 36.21], [4.59, 10.04, 36.21], [2.9, 5.81, 34.97], [1.82, 9.05, 34.71], [0.13, 4.83, 33.46], [4.76, 8.22, 33.46], [3.68, 6.24, 32.91], [1.04, 9.33, 32.91], [2.58, 4.28, 32.35], [1.99, 7.68, 32.34], [0.27, 9.54, 31.1], [4.57, 6.46, 30.84], [2.92, 8.32, 29.59], [2.45, 5.42, 29.5], [1.28, 9.76, 29.14], [3.9, 6.69, 29.0], [0.14, 7.88, 28.54], [4.97, 5.09, 28.44], [3.06, 6.87, 27.26]], "relaxed_positions_A": [[2.8, 3.95, 7.76], [4.51, 2.54, 7.43], [3.15, 0.84, 8.3], [1.27, 7.93, 7.84], [0.39, 6.68, 8.98], [1.08, 4.8, 8.96], [5.24, 2.97, 9.27], [1.33, 1.43, 9.73], [2.47, 8.77, 9.78], [4.21, 7.05, 10.32], [2.69, 5.25, 10.66], [3.97, 3.28, 10.9], [2.63, 1.73, 11.35], [3.73, 18.53, 11.69], [5.27, 7.54, 12.05], [1.33, 5.98, 12.49], [5.27, 4.02, 12.72], [1.56, 2.27, 13.06], [5.27, 0.52, 13.4], [3.96, 7.82, 13.62], [2.64, 6.27, 14.09], [3.71, 4.52, 14.43], [2.64, 2.77, 14.78], [3.96, 1.22, 15.25], [5.27, 8.53, 15.46], [1.56, 6.77, 15.81], [5.27, 5.02, 16.15], [1.32, 3.06, 16.37], [5.27, 1.51, 16.84], [3.71, 9.02, 17.18], [2.64, 7.27, 17.52], [3.96, 5.73, 17.99], [2.64, 3.76, 18.21], [4.2, 2.01, 18.55], [2.64, 0.26, 18.89], [1.32, 7.56, 19.11], [5.27, 6.02, 19.58], [1.08, 4.26, 19.92], [5.27, 2.51, 20.27], [1.3, 0.95, 20.72], [2.66, 8.25, 20.93], [4.22, 6.52, 21.3], [2.64, 4.77, 21.65], [3.92, 2.79, 21.85], [2.58, 1.24, 22.33], [1.12, 8.77, 22.64], [0.04, 7.07, 22.99], [1.31, 5.42, 23.48], [5.22, 3.49, 23.71], [1.47, 1.73, 24.0], [5.21, -0.04, 24.57], [4.1, 7.2, 24.65], [2.99, 5.53, 24.51], [3.76, 4.0, 25.5], [2.54, 2.31, 25.72], [3.57, 0.59, 26.24], [0.16, 13.21, 7.76], [1.88, 11.81, 7.43], [0.51, 10.1, 8.3], [3.91, 17.19, 7.84], [3.02, 15.94, 8.98], [3.72, 14.07, 8.96], [2.6, 12.24, 9.27], [3.97, 10.69, 9.73], [5.1, 18.03, 9.78], [1.57, 16.32, 10.32], [0.06, 14.51, 10.66], [1.34, 12.54, 10.9], [5.26, 11.0, 11.35], [1.1, 9.26, 11.69], [2.63, 16.8, 12.05], [3.96, 15.24, 12.49], [2.64, 13.29, 12.72], [4.2, 11.53, 13.06], [2.64, 9.78, 13.4], [1.32, 17.08, 13.62], [5.27, 15.54, 14.09], [1.08, 13.78, 14.43], [5.27, 12.03, 14.78], [1.32, 10.49, 15.25], [2.64, 17.79, 15.46], [4.2, 16.04, 15.81], [2.64, 14.28, 16.15], [3.96, 12.32, 16.37], [2.64, 10.78, 16.84], [1.08, 18.29, 17.18], [5.27, 16.53, 17.52], [1.32, 14.99, 17.99], [5.27, 13.03, 18.21], [1.56, 11.27, 18.55], [5.27, 9.52, 18.89], [3.96, 16.82, 19.11], [2.64, 15.28, 19.58], [3.71, 13.53, 19.92], [2.64, 11.77, 20.27], [3.95, 10.21, 20.69], [5.22, 17.55, 20.97], [1.53, 15.8, 21.29], [5.24, 14.04, 21.72], [1.3, 12.05, 21.85], [5.25, 10.49, 22.27], [3.71, 18.04, 22.72], [2.59, 16.35, 23.0], [3.79, 14.65, 23.48], [2.52, 12.66, 23.81], [4.23, 10.98, 23.99], [2.7, 9.09, 24.42], [1.28, 16.46, 24.62], [0.21, 14.77, 24.41], [1.01, 13.34, 25.54], [0.49, 11.44, 25.23], [1.41, 10.07, 26.16], [4.44, 4.25, 46.32], [2.54, 18.35, 45.06], [2.12, 3.17, 45.02], [1.0, 1.32, 44.44], [3.63, 16.74, 44.58], [5.06, 18.02, 44.01], [4.62, 2.75, 44.01], [2.96, 16.91, 42.72], [1.82, 1.54, 42.41], [0.13, 3.42, 41.15], [4.8, 0.62, 41.14], [3.7, 17.2, 40.6], [1.06, 1.76, 40.6], [2.61, 2.87, 40.05], [1.97, 0.08, 40.05], [0.28, 2.03, 38.8], [4.48, 17.62, 38.54], [2.79, 1.05, 37.3], [2.14, 16.78, 37.29], [1.06, 2.46, 36.75], [3.7, 17.9, 36.75], [5.25, 0.49, 36.2], [4.61, 3.87, 36.19], [2.92, 18.17, 34.95], [1.84, 2.88, 34.69], [0.16, 17.19, 33.44], [4.78, 2.05, 33.44], [3.7, 0.07, 32.89], [1.06, 3.16, 32.89], [2.58, 16.65, 32.32], [1.99, 1.49, 32.35], [0.39, 3.38, 31.05], [4.32, 0.24, 30.73], [3.07, 2.26, 29.21], [2.38, 17.88, 29.14], [1.27, 3.59, 29.0], [3.98, 0.51, 28.79], [0.41, 1.54, 28.79], [4.94, 17.29, 28.43], [1.57, 2.66, 26.65], [4.44, 16.6, 46.32], [2.54, 12.18, 45.06], [2.12, 15.53, 45.02], [1.0, 13.68, 44.44], [3.63, 10.57, 44.58], [5.06, 11.84, 44.01], [4.62, 15.1, 44.01], [2.96, 10.73, 42.72], [1.82, 13.89, 42.41], [0.13, 15.77, 41.15], [4.8, 12.97, 41.14], [3.7, 11.02, 40.6], [1.06, 14.11, 40.6], [2.61, 15.23, 40.05], [1.97, 12.43, 40.05], [0.28, 14.38, 38.8], [4.48, 11.44, 38.54], [2.79, 13.4, 37.3], [2.14, 10.61, 37.29], [1.06, 14.81, 36.75], [3.7, 11.72, 36.75], [5.25, 12.84, 36.2], [4.61, 16.22, 36.19], [2.92, 12.0, 34.95], [1.84, 15.23, 34.69], [0.16, 11.01, 33.44], [4.78, 14.4, 33.44], [3.7, 12.42, 32.89], [1.06, 15.51, 32.89], [2.59, 10.48, 32.35], [2.01, 13.87, 32.33], [0.32, 15.74, 31.08], [4.5, 12.78, 30.85], [3.01, 14.59, 29.35], [2.36, 11.78, 29.43], [1.28, 15.94, 29.11], [3.95, 12.88, 28.95], [0.29, 14.0, 28.62], [4.89, 11.17, 28.66], [3.51, 13.0, 27.08], [4.44, 10.43, 46.32], [2.54, 6.0, 45.06], [2.12, 9.35, 45.02], [1.0, 7.5, 44.44], [3.63, 4.39, 44.58], [5.06, 5.67, 44.01], [4.62, 8.92, 44.01], [2.96, 4.56, 42.72], [1.82, 7.71, 42.41], [0.13, 9.59, 41.15], [4.8, 6.8, 41.14], [3.7, 4.84, 40.6], [1.06, 7.93, 40.6], [2.61, 9.05, 40.05], [1.97, 6.26, 40.05], [0.28, 8.21, 38.8], [4.48, 5.27, 38.54], [2.79, 7.22, 37.3], [2.14, 4.43, 37.29], [1.06, 8.63, 36.75], [3.7, 5.54, 36.75], [5.25, 6.66, 36.2], [4.61, 10.04, 36.19], [2.92, 5.82, 34.95], [1.84, 9.06, 34.69], [0.16, 4.84, 33.44], [4.78, 8.22, 33.44], [3.7, 6.25, 32.89], [1.06, 9.33, 32.89], [2.62, 4.28, 32.39], [2.0, 7.67, 32.36], [0.33, 9.55, 31.08], [4.58, 6.49, 30.84], [2.9, 8.3, 29.61], [2.48, 5.4, 29.54], [1.31, 9.78, 29.09], [3.9, 6.7, 29.0], [0.13, 7.9, 28.57], [5.0, 5.12, 28.45], [3.02, 6.85, 27.29]], "largest_force_eV_per_A": 0.051}, "notes_on_the_results": {"warnings": ["In the slab of CaSnF₆, the elements' potentials have shifted from the bulk's by amounts that differ by 0.27 eV, and their mean places its edges.", "CaSnF₆'s bare levels, and so the dipole, are those of its partly filled plane, and may be far from a real surface's. So may the line-up, where the crystals hardly bond.", "The joined cell has rearranged, moving an atom of F in CaSnF₆ by 2.2 Å, and another search could end elsewhere.", "The crystals have begun to react or mix, and the values include that. These atoms have lost at least half of their shortest bonds to their own crystal, and are bonded to the other: 1 F of CaSnF₆ (from Sn to B)."]}, "run_times": ["structure search with the learned potential PET-MAD and D3 (232 atoms): 653 s on 16 vCPUs (AMD EPYC).", "r²SCAN+rVV10 potentials and edges of a bulk crystal in our DFT code, 2 runs (8 atoms): 6 to 9 s each on 16 vCPUs (AMD EPYC).", "HSE06 band edges of a bulk crystal in our DFT code, 2 runs (8 atoms): 7 to 15 s each on 16 vCPUs (AMD EPYC).", "r²SCAN+rVV10 relaxation of a slab in our DFT code, 6 runs (112 to 232 atoms): 107 to 3,985 s each on 16 vCPUs (AMD EPYC, Intel Xeon).", "r²SCAN+rVV10 single point of a slab in our DFT code, 5 runs (112 to 232 atoms): 116 to 966 s each on 16 vCPUs (AMD EPYC, Intel Xeon)."]}